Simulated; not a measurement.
{"formula": "Ta4Nb4Pd", "space_group": "I4/mmm", "property": "plasma frequency and Fermi velocity", "method": {"name": "r²SCAN", "program": "The DFT code and BoltzTraP2 26.3.1", "known_error": "In our tests on 28 metals, its plasma frequencies missed the measured ones by 13% in the median and were mostly too high, most of all in the magnets Fe and FeSn, at 1.7 and 2.6 times the measured."}, "notes": ["BoltzTraP2 interpolated the bands from 835 irreducible k-points. The sums over the Fermi surface are at 300 K, without spin–orbit coupling. The plasma frequency is Drude's, unscreened. All electrons are taken to have one mean free path λ, which isn't calculated. Correlations that make electrons heavier are left out."], "structure": {"cell": {"a": 9.717, "c": 3.358}, "sites": [["Ta", "8h", 0.3336, 0.3336, 0], ["Nb", "8i", 0.3311, 0, 0], ["Pd", "2a", 0, 0, 0]], "relaxed_in": "r²SCAN", "starting_structure": "a guess, made by putting other elements into another crystal's structure, and relaxing or resizing it with learned potentials"}, "values": {"plasma_frequency_eV": 4.95, "rms_fermi_velocity_1e5_m_per_s": 4.54, "resistivity_times_mean_free_path_1e-16_ohm_m2": 10.2, "lowest_plasma_frequency_eV": 4.49, "highest_plasma_frequency_eV": 5.76, "resistivity_times_mean_free_path_along_best_axis_1e-16_ohm_m2": 7.66, "resistivity_times_mean_free_path_along_worst_axis_1e-16_ohm_m2": 12.3}, "ground_state": {"method": "r²SCAN", "program": "dft", "energy_above_hull_meV_per_atom": 0, "magnetic_order": "none"}, "notes_on_the_results": {"notes": ["The plasma frequency is 4.49 eV in the ab plane and 5.76 along c, with a root mean square of 4.95. On their own k-mesh, these sums have 0.80 states per eV and atom at the Fermi level.", "The resistivity times λ is 12.3 × 10⁻¹⁶ Ω m² in the ab plane and 7.66 along c, with a harmonic mean of 10.2."]}, "run_times": {"this_property": ["r²SCAN single point with band energies (9 atoms, 375 k-points, bands at 78 k-points): 19 s on 4 vCPUs (AMD EPYC).", "r²SCAN single point with band energies, 6 runs (9 atoms, 375 k-points): from 9 s (bands at 134 k-points) to 26 s (bands at 835 k-points) on 16 vCPUs (AMD EPYC), summing to 87 s.", "BoltzTraP2, band interpolation and Boltzmann transport, 4 runs (9 atoms, 10 bands): from 4 s (78 irreducible k-points) to 13 s (835 irreducible k-points) on 4 vCPUs (AMD EPYC), summing to 30 s.", "Together these used 26 vCPU-minutes."]}}